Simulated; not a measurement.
{"formula": "LiGd4AuO8", "space_group": "Cmmm", "property": "magnetic ordering temperature, exchange couplings and magnons", "method": {"name": "r²SCAN fit to collinear orders' energies, with a classical Monte Carlo", "program": "The DFT code and UppASD 6.0.2", "known_error": "Our tests had too few crystals with such spins to give its error."}, "notes": ["The couplings are from the energies of collinear orders, with the relaxed crystal held. 13 runs were made, in cells of up to 28 atoms. The k-meshes have 24 to 48 points.", "The magnons are from linear spin-wave theory without anisotropy.", "The Curie–Weiss temperature is much rougher than an ordering temperature, and can have the wrong sign where couplings compete.", "A coupling's neighbours are the number of such pairs that an atom of its first site has, on average.", "With the same couplings, quantum spins S would have mean-field and Curie–Weiss temperatures (S + 1)/S times as large as these classical ones.", "The model leaves out the spins' dipolar energy, which matters where they order at a few kelvin.", "An element's sites are numbered as they come in the structure.", "The values leave out spin–orbit coupling.", "The remaining notes are on the crystal's structure and ground state.", "The gap in r²SCAN is typically 20 to 30% too narrow, by our tests.", "r²SCAN can choose the wrong magnetic order, or give one to a crystal that really has none."], "structure": {"cell": {"a": 5.569, "b": 11.803, "c": 5.569}, "sites": [["Li", "2a", 0, 0, 0], ["Gd", "4i", 0, 0.3492, 0], ["Gd", "4j", 0, 0.1512, 0.5], ["Au", "2c", 0.5, 0, 0.5], ["O", "8m", 0.25, 0.25, 0.2496], ["O", "8o", 0.2479, 0, 0.2479]], "relaxed_in": "r²SCAN", "starting_structure": "a guess, made by putting other elements into another crystal's structure, and relaxing or resizing it with learned potentials"}, "values": {"neel_temperature_K": 8.9, "mean_field_temperature_K": 15, "curie_weiss_temperature_K": -21, "model_keeps_the_order": true, "magnon_bandwidth_meV": 1.1, "fastest_magnon_speed_km_per_s": 0.32, "mean_spins_with_what_they_induce_μB": {"Gd1": 7.0, "Gd2": 7.0}, "chief_couplings": [{"pair": "Gd1–Gd1", "distance_Å": 3.56, "neighbours": 1, "spins": "opposed", "J_meV": -0.25}, {"pair": "Gd1–Gd1", "distance_Å": 3.64, "neighbours": 2, "spins": "opposed", "J_meV": -1.07}, {"pair": "Gd2–Gd2", "distance_Å": 3.57, "neighbours": 1, "spins": "opposed", "J_meV": -0.22}, {"pair": "Gd2–Gd2", "distance_Å": 3.63, "neighbours": 2, "spins": "opposed", "J_meV": -1.06}, {"pair": "Gd1–Gd2", "distance_Å": 3.64, "neighbours": 2, "spins": "opposed", "J_meV": -1.07}, {"pair": "Gd1–Gd2", "distance_Å": 3.94, "neighbours": 4, "spins": "parallel", "J_meV": -0.18}, {"pair": "Gd1–Gd2", "distance_Å": 5.31, "neighbours": 4, "spins": "opposed", "J_meV": -0.03}]}, "ground_state": {"method": "r²SCAN", "program": "dft", "energy_above_hull_meV_per_atom": 15, "magnetic_order": "antiferromagnetic"}, "notes_on_the_results": {"notes": ["They are fitted to E = −Σ J e·e over pairs of unit vectors, so a positive J favours parallel spins. There are 7 couplings, out to 5.3 Å, which take in those of longer bonds. The fit misses the energies by 0.01 meV per spin, where those energies span 4.6 meV per spin.", "All of one atom's couplings add up to: Gd1 +3.89, Gd2 +3.85 meV. In such a sum each counts as positive where it favours this order. In the model, parallel spins lie 4.6 meV per spin above this order, with the structure held.", "In the model this order is stable against every small turn, so no spiral, canting or other order lies lower."]}, "run_times": {"this_property": ["r²SCAN single point, 13 runs (spin-polarised): from 20 s (14 atoms, 48 k-points) to 73 s (28 atoms, 24 k-points) on 4 vCPUs (Intel Xeon), summing to 8.8 min.", "UppASD, classical Heisenberg Monte Carlo temperature scan with the model's ground state and spin waves (4 spins and 26 couplings per cell, supercells of some thousands of spins): 26 s on 16 vCPUs (AMD EPYC).", "Together these used 42 vCPU-minutes."]}}